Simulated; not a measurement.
{"interface": "coincidence interface of Ir(111) with O-terminated α-quartz SiO2(0001)", "series": ["Clean interfaces of Ir(111) with liners and caps", "Clean interfaces of conductors with O-terminated α-quartz SiO2(0001)"], "method": "Plane-wave PAW r²SCAN in our DFT code, at 0 K, with a smooth cutoff centred on 570 eV. The cell is a superlattice of 146 atoms and 83 Å², with no vacuum. The wire, Ir, has its own lattice, and its partner is strained to fit. The atoms and the period were relaxed with 3×3 k-points in the plane and 0.25 eV of Gaussian smearing. The works are from single points with 4×4 k-points and 0.2 eV, extrapolated to no smearing, each with a search for lower electronic states, magnetic ones included. The superlattice's k-points are staggered along z on purpose, for which our DFT code can warn of an asymmetric mesh. A parted cell has 13 Å of vacuum and a dipole correction, and was shaken and relaxed, with the atoms at the superlattice's second interface held. No reconstruction of a bare face was searched for. r²SCAN+rVV10, PBEsol and RPBE are single points on those structures, scaled to their own volumes of Ir.", "search": "The learned potentials PET-MAD-XS and PET-MAD proposed forms of a slab, in two independent searches. They made 96 relaxations and 96 short anneals, over translations of one crystal and over the number of Ir atoms at the interface. DFT's low forms then had 20 anneals of 20 ps on another learned potential. The orientation and the partner's termination were chosen, and not searched. The interface was kept sharp, so mixing and reaction weren't tried. r²SCAN relaxed 24 of the forms. The lowest (on the finer mesh, where several were close), or a more symmetric one within 0.03 eV of it, was closed into the superlattice, whose second interface is as cut. That was relaxed again when shaken, and with the potential's likeliest vacancies and extra Ir atoms. Nothing there was over 0.05 eV lower.", "known_errors": "On the same structures of nine interfaces with small repeats and no magnetic metal, two of them with compound wires, VASP's r²SCAN (with rVV10 for one), on other k-points, gave works of separation within 0.05 J/m², and within 1.4%, of our DFT code's. In 12 interfaces with elemental wires that were drawn at random, and in five on SiO2, further anneals of twice the length, from another seed, found no form over 0.05 eV lower. No conductor's thickness was tested. A real liner is often amorphous, off its formula, oxidised or mixed with the wire, and a small cell has no widely spaced misfit dislocations.", "lab_check": "This sort missed its lab check, of works of adhesion. Differences between pairs were off by 1.35 J/m², or 143% of their measured size. Ours was the weakest of the one to three interfaces that we calculated for a pair. Those are at 0 K, and their bare faces can be far more reactive than real ones, while most measurements were made hot.", "doubts": ["Some of these results are doubtful; see the notes after them."], "works": {"about": "The work of adhesion parts the two materials, and leaves a perfect face of Ir. It's also the work of separation. The last work parts the wire itself, and leaves its 13 nearest atoms in the cell on the partner, in the nearest minimum.", "work_of_parting_within_the_wire_J_m2": {"r²SCAN": 5.17, "r²SCAN+rVV10": 5.97, "PBEsol": 5.64, "RPBE": 4.39}, "bonds_that_the_partners_bare_face_formed_in_r²SCAN_A": {"O-O": [1.6, 1.61, 1.61, 1.61]}, "weaker_cut_by_the_works_of_separation_and_of_parting": {"between the materials": ["r²SCAN", "r²SCAN+rVV10", "PBEsol", "RPBE"]}}, "r²SCAN": {"surface_cells_of_wire_and_partner": [13, 4], "angle_between_their_shortest_lattice_vectors_deg": 13.9, "wire_strain_percent": 0, "partner_principal_strains_percent": [-0.4, -0.4], "wire_thickness_A": 12.7, "partner_thickness_A": 11.1, "wire_atoms_in_a_full_layer": 13, "wire_atoms_added_at_the_interface": 0, "wires_outer_layers": [{"atoms": 13, "spacing_from_the_partners_first_layer_A": 1.86}], "pairs_across_the_interface": {"Ir-O": {"shortest_A": 1.94, "within_2.48_A": {"pairs_per_nm2": 14.4, "mean_A": 2.1}}, "Ir-Si": {"shortest_A": 3.01, "within_3.02_A": {"pairs_per_nm2": 1.2, "mean_A": 3.01}}}, "layers": {"the wire's first layer": {"Ir": {"atoms": 13, "bader_charge_e": 0.25, "range_of_heights_A": 0.33}}, "the partner's first layer": {"O": {"atoms": 4, "bader_charge_e": -1.29, "range_of_heights_A": 0.34}}, "the wire's middle": {"Ir": {"atoms": 26, "bader_charge_e": -0.01}}, "the partner's middle": {"O": {"atoms": 16, "bader_charge_e": -1.68}, "Si": {"atoms": 5, "bader_charge_e": 3.37}}}, "work_functions_of_the_bare_faces_eV": {"wire": 5.54}, "sum_of_the_sizes_of_the_atoms_moments_muB": {"joined": 0.0, "parted between the materials": 0.0, "parted within the wire": 1.9}, "with_more_or_fewer_of_the_wires_atoms": {"about": "These are on the relaxations' mesh, with atoms taken from or given to bulk Ir. The search's slabs have only about 8 Å of the wire, with a free face, and could slide and rebuild. Their silica's far side is bare and held as cut. The defects began in the wire's first two layers, and were relaxed with the period and the second interface held, so the two can differ.", "lowest_formation_energy_found_in_the_superlattice_eV": {"extra atom": 0.84}}}, "structure": {"about": "The superlattice's repeat, relaxed in r²SCAN, in Å. The interface is at z = 11.94, with the wire below it, and x is the wire's [-101].", "cell": [[9.515, 2.354, 0.0], [-6.797, 7.063, 0.0], [0.9, 0.048, 23.887]], "atoms": ["Ir -0.681 1.996 0.010", "Ir 7.373 2.006 0.012", "Ir 1.991 2.030 0.013", "Ir 4.711 2.020 0.024", "Ir 4.712 6.738 0.035", "Ir -0.788 6.667 0.036", "Ir -2.090 4.313 0.049", "Ir 0.621 4.396 0.058", "Ir 7.423 3.609 2.119", "Ir 4.690 3.611 2.120", "Ir 1.990 8.318 2.121", "Ir 0.626 5.969 2.128", "Ir -4.816 5.971 2.139", "Ir 3.336 1.256 2.140", "Ir 3.327 5.959 2.155", "Ir 6.040 5.940 2.176", "Ir 2.005 3.607 2.188", "Ir 0.627 1.233 2.197", "Ir -0.735 3.590 2.204", "Ir -2.107 5.932 2.214", "Ir -0.738 8.304 2.232", "Ir -2.103 2.806 4.369", "Ir 8.777 2.807 4.372", "Ir -4.824 7.508 4.377", "Ir 3.338 2.801 4.379", "Ir -0.741 5.157 4.385", "Ir 0.625 7.513 4.388", "Ir 4.692 5.152 4.391", "Ir 1.983 5.160 4.393", "Ir -3.459 5.169 4.394", "Ir 6.056 2.804 4.395", "Ir 0.628 2.805 4.404", "Ir 3.341 7.503 4.408", "Ir -2.096 7.517 4.415", "Ir 6.051 4.380 6.599", "Ir -6.179 6.729 6.605", "Ir -0.730 6.745 6.611", "Ir 0.623 4.380 6.615", "Ir 4.699 6.729 6.617", "Ir 4.696 2.027 6.619", "Ir 1.977 6.724 6.620", "Ir 3.348 4.377 6.621", "Ir 7.413 2.029 6.624", "Ir 1.984 2.024 6.625", "Ir -0.744 2.022 6.628", "Ir -3.449 6.728 6.631", "Ir -2.096 4.368 6.633", "Ir -4.826 5.952 8.772", "Ir 0.612 1.247 8.785", "Ir 7.423 3.582 8.825", "Ir -0.765 3.584 8.828", "Ir 4.684 3.570 8.836", "Ir 6.087 5.938 8.837", "Ir 0.626 5.937 8.843", "Ir 1.977 8.261 8.847", "Ir -2.106 5.951 8.851", "Ir -0.744 8.268 8.868", "Ir 3.342 5.906 8.879", "Ir 3.326 1.233 8.886", "Ir 1.965 3.585 8.887", "Ir 8.773 2.762 10.946", "Ir 6.089 2.790 10.957", "Ir -0.780 5.189 10.967", "Ir 3.384 7.499 10.968", "Ir -3.489 5.247 10.974", "Ir 1.905 0.503 10.975", "Ir 4.767 5.132 10.987", "Ir 0.554 2.852 10.992", "Ir 1.999 5.154 11.024", "Ir 3.339 2.809 11.026", "Ir 0.625 7.507 11.056", "Ir -2.093 7.530 11.060", "Ir -2.102 2.861 11.273", "O 0.347 0.259 12.683", "O 4.867 7.615 12.716", "O 5.956 5.236 12.810", "O -0.586 2.714 12.812", "O 1.971 5.154 12.964", "O 3.333 2.810 12.975", "O -2.125 7.591 13.028", "O 0.709 7.492 13.030", "Si -0.184 1.397 13.738", "Si 5.488 6.521 13.767", "Si 1.018 6.126 13.844", "Si 4.316 1.877 13.861", "O -0.327 5.315 14.255", "O 5.615 2.742 14.296", "O -2.861 4.883 14.608", "O 8.146 3.153 14.632", "O 1.044 1.824 14.662", "O 4.375 5.919 14.736", "O 1.825 6.470 15.204", "O 3.580 1.437 15.233", "Si -1.455 5.116 15.387", "Si 6.758 2.889 15.421", "Si 2.076 1.271 15.766", "Si 3.203 5.916 15.835", "O -5.010 6.787 16.124", "O -1.226 3.777 16.271", "O 6.775 1.561 16.333", "O 3.007 4.414 16.387", "O 6.535 4.163 16.404", "O -1.422 6.372 16.409", "O 3.592 6.884 17.054", "O 1.866 2.142 17.102", "Si 7.421 5.206 17.281", "Si -0.644 7.489 17.301", "Si 4.001 8.379 17.462", "Si 2.433 3.555 17.633", "O 2.748 9.170 18.084", "O 0.608 6.864 18.123", "O 6.406 6.065 18.190", "O -1.060 2.109 18.255", "O -1.732 8.106 18.332", "O 1.217 4.341 18.350", "O -4.353 5.967 18.581", "O 3.638 3.257 18.656", "Si 9.194 3.313 19.087", "Si 1.222 5.760 19.131", "Si -3.528 4.788 19.320", "Si 4.446 2.084 19.406", "O 2.754 5.956 19.615", "O 0.986 1.541 19.828", "O -2.216 5.468 19.960", "O 5.644 2.810 20.183", "O 8.227 2.738 20.230", "O 0.327 5.751 20.460", "O 3.483 1.347 20.482", "O 5.122 6.470 20.501", "Si 3.661 5.939 20.969", "Si 1.976 1.242 21.064", "Si 6.921 3.018 21.110", "Si -1.114 5.531 21.125", "O 3.867 4.544 21.793", "O -5.101 6.904 21.824", "O 6.925 4.425 21.892", "O 2.847 6.952 21.947", "O -1.066 4.178 21.991", "O -1.355 6.789 22.160", "O 1.692 2.418 22.220", "O 6.952 1.861 22.285", "Ir 4.201 4.455 23.779", "Ir -5.232 6.776 23.821", "Ir 6.935 4.450 23.862", "Ir -2.529 6.747 23.866", "Ir 2.864 6.812 23.873"]}, "notes_on_the_results": {"doubts": ["Every layer of the partner has left its own lattice, by 0.25 Å or more, so the values are for that distorted crystal.", "The bare, oxygen-rich face pairs its oxygens in ways that differ from case to case, and the lowest wasn't searched for, so its works may be high."]}, "run_times": ["search for the interface's forms with the learned potentials PET-MAD-XS and PET-MAD, 2 runs (120 atoms): 864 to 1,043 s each on 16 vCPUs (AMD EPYC).", "r²SCAN relaxation of a bulk crystal, in our DFT code, 2 runs (4 to 9 atoms): 10 to 11 s each on 8 vCPUs (AMD EPYC).", "r²SCAN relaxation, in our DFT code, 30 runs (116 to 147 atoms): 16 to 39 s each on one H200.", "r²SCAN relaxation, in our DFT code, 5 runs (120 to 146 atoms): 12 to 40 s each on one H100.", "anneals by molecular dynamics, and relaxations with a learned potential, and not DFT, 5 runs (118 to 122 atoms): 354 to 431 s each on one shared H100.", "r²SCAN single point, in our DFT code, 10 runs (119 to 146 atoms): 12 to 139 s each on one H200.", "search for the second interface's translation with the learned potential PET-MAD (146 atoms): 113 s on 8 vCPUs (Intel Xeon).", "search for vacancies and extra atoms with the learned potential PET-MAD (146 atoms): 264 s on 16 vCPUs (AMD EPYC).", "r²SCAN+rVV10 relaxation of a bulk crystal, in our DFT code (4 atoms): 14 s on 8 vCPUs (AMD EPYC).", "r²SCAN+rVV10 single point, in our DFT code, 4 runs (146 atoms): 55 to 141 s each on one H200.", "PBEsol relaxation of a bulk crystal, in our DFT code (4 atoms): 13 s on 8 vCPUs (AMD EPYC).", "PBEsol single point, in our DFT code, 4 runs (146 atoms): 30 to 41 s each on one H200.", "RPBE relaxation of a bulk crystal, in our DFT code (4 atoms): 10 s on 8 vCPUs (AMD EPYC).", "RPBE single point, in our DFT code, 4 runs (146 atoms): 30 to 39 s each on one H200."]}